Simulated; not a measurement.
{"film": "amorphous In–Ga–Zn oxide (In:Ga:Zn = 3:1:1)", "defect": "a doubly ionised oxygen vacancy", "series": "Oxygen vacancies in whole cells of amorphous In–Ga–Zn oxides, from film to film", "method": "Plane-wave PAW DFT in our DFT code, at the one k-point (¼, ¼, ¼) and at the film's own fixed lattice. r²SCAN found the structures, with the middle of a smooth cutoff at 330 eV in the searches and then at 540 eV. HSE06, DD-PBE0 and HISS are single points at those structures, at 510 eV. DD-PBE0 has 1/ε∞ = 0.26 of exact exchange, by the film's calculated ε∞, and HISS is a double range-separated hybrid. An even number of electrons was relaxed without spin, and then tested for a lower magnetic state in r²SCAN, but not in the hybrids. \"HSE06, relaxed\" has each structure converged again in HSE06. The search alone was at the k-point (½, ½, ½). A site is named by the metals about its O in the perfect film. A vacancy's site is the O's place that is left over when all O are matched to those by the least movement. The vacancy was relaxed at every O, and again with each near O halfway into it. Further starts came from a learned potential, which relaxed nine hard shakes at every O, and annealed the 16 lowest sites for 16 ps at up to 900 K. The neutral vacancy was relaxed at every O and about the lowest ionised forms, with metals drawn together, but had no anneal of its own, which may raise the level. A neutral form counts only if it keeps its electrons, though one that gives them to the conduction band may lie lower. A minimum or a hop wasn't kept if its atoms that move over 0.5 Å (16 or more, for a neutral form) form a chain across the cell, and so join their own images. A glass can relax for good when it's disturbed. So at low or limiting minima the defect was undone and the film relaxed, and any gain of over 0.05 eV was added back there, and at each minimum that is nearer to that film than to the first. That test can miss a gain, so a low site may still owe some of its depth to one. It can also find a gain that a form hadn't taken, which puts that form too high. A vacancy's O was put back in its own place and in other holes, 24 of them for the lowest sites. Hops between those minima were then tried in rounds, the likeliest to carry the flow first, by nudged elastic bands, and each saddle was converged and relaxed down both sides. It gets the lesser of their gains, and lies no lower than either. A converged elastic band also joins its own ends, at its top, and a low one that failed to was run longer, with twice the images. A band can step over a narrow saddle or a gain, or pass through a minimum or a hop that spans the cell, and so may join its ends too low. A minimum's chain across the cell was counted from the first film. But once the search had ended, up to two refused minima of charge +2 were tested further, if they lay over 0.05 eV under the lowest and had no chain as counted from a film that had relaxed for good. Each was kept if it stayed that low after more tests for a gain, and also after allowing for its change against plain vacancies in a cell four times as large. A gain that those tests found was also added back at any kept minimum that is nearer to its film than to every earlier one. The long-range barrier is the top of the lowest way that was found from a site to its own periodic image, over the cell's lowest site, without the zero-point energy. The diffusivity D is that of one defect in equilibrium on the whole periodic network, as the mean of three axes. The search aims at the lowest way in any direction, so D is often that of one channel, which repeats from cell to cell. Rates are from harmonic transition-state theory with quantum modes and no thermal expansion, times Skodje and Truhlar's tunnelling factor for a parabolic barrier. A prefactor is one saddle's rate divided by exp(−barrier/kT), so it includes the zero-point energy, which the barrier leaves out. Every method's rate has r²SCAN's prefactor, in which any other mode within 15 cm⁻¹ of zero counts as 15. The modes are the whole cell's, at the search's settings. A site's share of the time includes its vibrations' free energy, and a rate from the lowest site counts only for that site's share. Only the sites and saddles that matter most were converged at 540 eV, and have their own hybrids and modes. The rest keep the search's energies, moved as those moved on average, though a hybrid can reorder them by a few tenths of an eV. A linear fit of ours, of the hybrids' energies to interatomic distances, then picked any further minima of charge +2 that a hybrid might put under the lowest, and up to three of those were converged too. One was passed over if it lay in another relaxed film, or if its own or a neighbour's undoing showed a gain in r²SCAN, or by that fit one of over half its depth in a hybrid. No value is the fit's. It also picked saddles to converge, where their assumed heights made a hybrid's way across seem too low or too high. A step's free energy is never taken as lower than that of either end. Where unconverged minima more than halved D in that way, the weightiest were converged too. A missed hop would make D too low, and a missed deeper site too high. A real film also has rarer and deeper sites than one cell, and other defects that trap, so fewer defects should move more slowly there. A formation energy has the Fermi level at the same method's conduction edge, with the atoms at rest, counts O from ½O₂ and H from ½H₂, and has Kumagai and Oba's correction for a charge's images, as the mean over the cell's converged structures at that charge. The level is the Fermi level at which the lowest forms that were found at the two charges tie, wherever they lie in the cell. It's counted from that edge, so one in the gap is negative. D is the vacancy's, as the net flow of O that it carries, and not a tracer's. D at the edge is for the Fermi level at the conduction edge, if the ionised vacancy freely becomes the cell's lowest neutral one, which is assumed not to move. That one's hops would raise it, and a lower neutral form would lower it. It leaves out the charge +1, and the change in vibrations between those two. In, Ga and Zn count as bonded to O within 2.65, 2.35 and 2.5 Å, and to H within 2.45, 2.2 and 2.25. A bond to O is broken or made if it passes that by 0.15 Å on both sides.", "film's_making": "The film is modelled by 8 cubic, periodic and stoichiometric cells of 168 atoms, with no surface and no hydrogen of their own. A learned potential cooled each from a melt, at 10 K/ps from 1,900 to 700 K, at no pressure. r²SCAN relaxed the cells to zero pressure, though a cube keeps a shear stress of about 1 GPa, and aged them: it put a vacancy (neutral, and +2) or a proton at each O, or a hydride beside each metal atom, relaxed, undid that and relaxed again, and kept any form that was over 0.04 eV lower with no O–O or metal–metal bond. A wider search can still find lower ones. A sputtered or ALD film isn't made so, and its structure may differ.", "known_errors": "An ionised vacancy's change fills much of so small a cell, so one cell's figures are rough. In six cells of different compositions, r²SCAN's search went on with more starts at every O, about 65% more hops and a longer anneal at 1,000 K. That found a lower way across in three, by 0.10 to 0.32 eV, and moved the barrier by 0.13 eV (root mean square; 9%) and D at 300 °C by 0.9 of a decade. In 12 cells the lowest site and the two weightiest saddles were converged again in a cell eight times as large, in r²SCAN at the lower cutoff and with no new search. The heights of 19 saddles moved by 0.27 eV (root mean square; 19% of the mean barrier), and by up to 0.8, while 5 didn't converge. None of those cells was of lowered density. A minimum that is nearer to several relaxed films than to the first takes the greatest of their gains, which may be too much. At the search's own sites every method takes r²SCAN's gain, which the lowest has in about a third of the cells. Some of a site's depth in a hybrid may be a gain of the film's that r²SCAN lacks. The remaining tests were of single hops in such films. At the full cutoff and with opposite finite differences, 12 hops' r²SCAN prefactors moved by 0.08 of a decade (root mean square; 20%), but the harmonic approximation itself wasn't tested. At the same structures, 31 r²SCAN barriers differed in VASP by 0.05 eV (root mean square; 6%). Against the RPA at the same structures, 36 barriers of defects with H were on average 12% lower in r²SCAN, and 7 to 8% in HSE06 and DD-PBE0, while HISS's scattered by 12%. For 24 of bare vacancies, the root mean square difference was 5% in HSE06 and DD-PBE0, 10% in r²SCAN and 14% in HISS.", "lab_check": "We found no measured barrier or rate that is known to be this defect's, so these values are unchecked. Models of films' anneals and transistors' drift that were built on like calculations have missed their tests against measurements.", "cell": {"name": "cell 8", "atoms": "In42 Ga14 Zn14 O98", "side_Å": 12.97, "film's_density_g/cm³": 6.27, "defects_per_cm³": "5e+20"}, "search": "717 relaxations and 630 tried hops gave 454 minima and 261 saddles that were kept. Of those, 7 sites and 12 tops were converged at 540 eV and kept, which in r²SCAN at 300 °C have 92% of the defect's time and 63% of the resistance. The main ones are given.", "lowest_sites": [{"site": "O 148 (InGa2)", "film's_change": {"furthest_move": "O by 0.74 Å", "move_over_0.5_Å": "1 O, 1 In and 1 Zn", "bonds_broken": "2 Zn–O", "bonds_made": "1 In–O"}, "over_the_lowest_eV": {"r²SCAN": 0.0, "HSE06": 0.0, "DD-PBE0": 0.0, "HISS": 0.0, "HSE06, relaxed": 0.0}, "share_of_the_defect's_time_in_r²SCAN": {"100 °C": "2%", "400 °C": "1%"}}, {"site": "O 91 (InGa2)", "film's_change": {"furthest_move": "O by 1.20 Å", "move_over_0.5_Å": "4 O and 1 Zn", "bonds_broken": "1 In–O and 1 Zn–O", "bonds_made": "2 In–O, 1 Ga–O and 1 Zn–O"}, "over_the_lowest_eV": {"r²SCAN": 0.02, "HSE06": 0.01, "DD-PBE0": 0.01, "HISS": 0.0, "HSE06, relaxed": 0.02}, "share_of_the_defect's_time_in_r²SCAN": {"100 °C": "22%", "400 °C": "12%"}}, {"site": "O 91 (InGa2)", "film's_change": {"furthest_move": "O by 1.24 Å", "move_over_0.5_Å": "3 O, 1 Zn and 1 In", "bonds_broken": "1 In–O and 1 Zn–O", "bonds_made": "2 In–O and 2 Zn–O"}, "over_the_lowest_eV": {"r²SCAN": 0.1, "HSE06": 0.12, "DD-PBE0": 0.13, "HISS": 0.14, "HSE06, relaxed": 0.12}, "share_of_the_defect's_time_in_r²SCAN": {"100 °C": "34%", "400 °C": "47%"}, "notes": ["Here or in a minimum beside it the film itself has relaxed for good, for which 0.05 eV, from the search, was added to every method's energy."]}], "lowest_way_across_in_r²SCAN": {"steps": 10, "sites": "O 75 (In2GaZn), O 166 (In3Zn), O 165 (InGaZn), O 148 (InGa2), O 116 (In3), O 75 (In2GaZn)"}, "limiting_steps": [{"step": "O moves into the vacancy", "top": "a saddle", "sites": ["In2GaZn", "In2GaZn"], "O_moves_Å": 2.08, "film's_change": {"furthest_move": "O by 2.08 Å", "move_over_0.5_Å": "3 O and 1 Ga", "bonds_broken": "2 In–O and 2 Ga–O", "bonds_made": "3 In–O and 1 Ga–O"}, "moving_O's_metals": "Zn at 1.92 Å (4 O), Ga at 2.01 Å (5 O), In at 2.18 Å (5 O)", "atoms_within_3.5_Å_of_the_moving_O_xyz": "O 0.00 0.00 0.00; Zn -1.05 -0.36 1.56; Ga 1.00 1.69 -0.46; In -0.47 -0.73 -2.00; O 1.53 0.31 -1.81; Ga 2.07 -1.05 -0.59; O 1.65 1.91 1.24; Zn 2.18 0.26 2.14; O -1.16 1.29 2.57; O 1.63 -2.71 0.08; O -2.23 0.21 -2.24; O -0.82 -2.71 -1.54; O -1.16 -2.29 2.11; O 3.28 -0.39 0.58; O -3.12 -0.44 1.19; In -0.28 -3.41 0.46", "imaginary_wavenumber_cm⁻¹": 78, "over_the_lowest_site_eV": {"r²SCAN": 1.47, "HSE06": 1.73, "DD-PBE0": 1.76, "HISS": 2.14, "HSE06, relaxed": 1.76}, "prefactor_from_r²SCAN's_lowest_site_THz": {"100 °C": 1600.0, "200 °C": 1100.0, "300 °C": 910.0, "400 °C": 800.0}, "share_of_the_network's_resistance_in_r²SCAN": {"100 °C": "56%", "400 °C": "17%"}}, {"step": "O moves into the vacancy", "top": "a saddle", "sites": ["In2GaZn", "In2GaZn"], "O_moves_Å": 2.12, "film's_change": {"furthest_move": "O by 2.12 Å", "move_over_0.5_Å": "4 O and 1 Ga", "bonds_broken": "3 In–O and 2 Ga–O", "bonds_made": "2 In–O, 1 Ga–O and 1 Zn–O"}, "moving_O's_metals": "Zn at 1.91 Å (4 O), Ga at 2.00 Å (5 O), In at 2.16 Å (5 O)", "atoms_within_3.5_Å_of_the_moving_O_xyz": "O 0.00 0.00 0.00; Zn -0.97 -0.37 1.61; Ga 1.08 1.64 -0.39; In -0.35 -0.72 -2.01; O 1.65 0.28 -1.74; Ga 2.22 -1.08 -0.59; O 1.74 1.84 1.31; O -2.13 0.20 -2.19; O -1.03 1.23 2.67; O 1.59 -2.72 -0.03; Zn 2.28 0.20 2.21; O -3.01 -0.44 1.24; O -1.08 -2.30 2.25; O 3.38 -0.46 0.65; O 0.47 3.29 -1.02", "imaginary_wavenumber_cm⁻¹": 82, "over_the_lowest_site_eV": {"r²SCAN": 1.55, "HSE06": 1.67, "DD-PBE0": 1.68, "HISS": 1.88, "HSE06, relaxed": 1.67}, "prefactor_from_r²SCAN's_lowest_site_THz": {"100 °C": 980.0, "200 °C": 830.0, "300 °C": 760.0, "400 °C": 720.0}, "share_of_the_network's_resistance_in_r²SCAN": {"100 °C": "5%", "400 °C": "15%"}}, {"step": "the film rearranges about the defect", "top": "a saddle", "sites": ["In2GaZn"], "O_moves_Å": 1.23, "film's_change": {"furthest_move": "O by 1.23 Å", "move_over_0.5_Å": "3 O and 1 Ga", "bonds_broken": "2 In–O, 1 Ga–O and 1 Zn–O", "bonds_made": "1 In–O and 1 Ga–O"}, "moving_O's_metals": "Ga at 1.76 Å (4 O), In at 2.00 Å (5 O), Zn at 2.43 Å (5 O)", "atoms_within_3.5_Å_of_the_moving_O_xyz": "O 0.00 0.00 0.00; Ga -0.94 1.29 -0.73; In 0.70 -1.01 1.58; Zn -0.30 -1.05 -2.17; O -0.74 0.90 -2.53; O -2.72 0.60 -0.60; O -1.13 -2.21 1.52; O 1.54 -1.41 -2.07; O 2.59 0.23 1.44; In -2.63 -1.42 0.38; O -1.74 -2.17 -1.37; Ga 3.04 1.04 -0.27; O -0.95 3.07 -0.40; O 2.23 1.76 -1.90", "imaginary_wavenumber_cm⁻¹": 54, "over_the_lowest_site_eV": {"r²SCAN": 1.43, "HSE06": 1.7, "DD-PBE0": 1.73, "HISS": 2.09, "HSE06, relaxed": 1.72}, "prefactor_from_r²SCAN's_lowest_site_THz": {"100 °C": 5900.0, "200 °C": 4100.0, "300 °C": 3300.0, "400 °C": 3000.0}, "share_of_the_network's_resistance_in_r²SCAN": {"100 °C": "8%", "400 °C": "7%"}}, {"step": "the film rearranges about the defect", "top": "a saddle", "sites": ["In3", "In2GaZn"], "O_moves_Å": 1.4, "film's_change": {"furthest_move": "O by 1.40 Å", "move_over_0.5_Å": "1 O and 1 Ga", "bonds_broken": "2 Ga–O", "bonds_made": "1 In–O"}, "moving_O's_metals": "In at 2.00 Å (5 O), In at 2.00 Å (6 O)", "atoms_within_3.5_Å_of_the_moving_O_xyz": "O 0.00 0.00 0.00; In 0.98 -1.73 -0.21; In -1.60 0.49 1.09; Ga 2.48 1.07 0.88; O -2.48 1.20 -0.79; O 2.91 -0.57 0.09; In -1.99 -0.53 -2.20; O -0.97 2.76 1.09; O 1.57 -2.00 1.87; O -0.42 0.38 -3.27; O 2.42 1.41 -1.86; O 1.66 -1.93 -2.26; O -1.50 -1.25 2.85", "imaginary_wavenumber_cm⁻¹": 148, "over_the_lowest_site_eV": {"r²SCAN": 1.44, "HSE06": 1.51, "DD-PBE0": 1.52, "HISS": 1.68, "HSE06, relaxed": 1.53}, "prefactor_from_r²SCAN's_lowest_site_THz": {"100 °C": 5.5, "200 °C": 5.1, "300 °C": 4.8, "400 °C": 4.7}, "share_of_the_network's_resistance_in_r²SCAN": {"100 °C": "1%", "400 °C": "1%"}, "sets_the_barrier_in": ["r²SCAN"]}, {"step": "O moves into the vacancy", "top": "a saddle", "sites": ["In3", "InGa2"], "O_moves_Å": 2.34, "film's_change": {"furthest_move": "O by 2.34 Å", "move_over_0.5_Å": "8 O, 1 In and 2 Zn", "bonds_broken": "7 In–O, 2 Ga–O and 4 Zn–O", "bonds_made": "5 In–O, 2 Ga–O and 2 Zn–O"}, "moving_O's_metals": "Ga at 1.83 Å (5 O), In at 2.12 Å (6 O)", "atoms_within_3.5_Å_of_the_moving_O_xyz": "O 0.00 0.00 0.00; Ga -1.57 -0.02 0.94; In -0.03 1.65 -1.34; Ga -0.81 -1.39 -1.92; O 0.78 -0.42 -2.37; O -2.15 1.32 -0.78; O -1.54 1.69 1.79; O 2.51 -1.42 0.37; O -1.98 -2.17 -0.69; In 2.92 0.58 0.70; O -1.30 -0.82 2.69; O -0.47 3.39 0.01; In 0.35 2.78 1.99", "imaginary_wavenumber_cm⁻¹": 153, "over_the_lowest_site_eV": {"r²SCAN": 1.4, "HSE06": 1.53, "DD-PBE0": 1.55, "HISS": 1.81, "HSE06, relaxed": 1.54}, "prefactor_from_r²SCAN's_lowest_site_THz": {"100 °C": 71.0, "200 °C": 55.0, "300 °C": 48.0, "400 °C": 45.0}, "share_of_the_network's_resistance_in_r²SCAN": {"100 °C": "0%", "400 °C": "0%"}, "sets_the_barrier_in": ["HSE06", "DD-PBE0", "HISS", "HSE06, relaxed"]}], "long-range_barrier_eV": {"r²SCAN": 1.44, "HSE06": 1.53, "DD-PBE0": 1.55, "HISS": 1.81, "HSE06, relaxed": 1.54}, "its_range_across_methods": {"eV": 0.37, "percent_of_their_mean": 23}, "that_barrier_plus_the_lowest_site's_formation_energy_eV": {"r²SCAN": 2.59, "HSE06": 2.7, "DD-PBE0": 3.41, "HISS": 3.83, "HSE06, relaxed": 2.77}, "plainly_relaxed_vacancies_over_the_lowest_site_in_r²SCAN_eV": {"least": 0.0, "median": 1.85}, "level_(+2/0)_between_the_lowest_forms,_from_the_conduction_edge_eV": {"r²SCAN": 0.8, "HSE06": 0.68, "DD-PBE0": 0.35, "HISS": 0.46, "HSE06, relaxed": 0.65}, "diffusivity": {"100 °C": {"log10_of_D_in_cm²/s": {"r²SCAN": -20.6, "HSE06": -23.0, "DD-PBE0": -23.2, "HISS": -26.5, "HSE06, relaxed": -23.0}, "range_in_decades": 5.9, "log10_of_D_at_the_edge": "the same"}, "200 °C": {"log10_of_D_in_cm²/s": {"r²SCAN": -16.7, "HSE06": -18.5, "DD-PBE0": -18.7, "HISS": -21.4, "HSE06, relaxed": -18.5}, "range_in_decades": 4.7, "log10_of_D_at_the_edge": "the same"}, "300 °C": {"log10_of_D_in_cm²/s": {"r²SCAN": -14.2, "HSE06": -15.7, "DD-PBE0": -15.8, "HISS": -18.1, "HSE06, relaxed": -15.7}, "range_in_decades": 3.8, "log10_of_D_at_the_edge": "the same"}, "400 °C": {"log10_of_D_in_cm²/s": {"r²SCAN": -12.5, "HSE06": -13.7, "DD-PBE0": -13.8, "HISS": -15.7, "HSE06, relaxed": -13.7}, "range_in_decades": 3.2, "log10_of_D_at_the_edge": "the same"}}, "Arrhenius_fit_of_D": {"activation_energy_eV": {"r²SCAN": 1.34, "HSE06": 1.54, "DD-PBE0": 1.56, "HISS": 1.79, "HSE06, relaxed": 1.54}, "log10_of_D0_in_cm²/s": {"r²SCAN": -2.4, "HSE06": -2.1, "DD-PBE0": -2.1, "HISS": -2.3, "HSE06, relaxed": -2.1}}, "notes": ["The defect was undone at 39 minima of charge +2, and gains of up to 0.15 eV were added back at 27 of all 454.", "At 1 of these sites and saddles the modes failed, or didn't suit a minimum or a saddle, so the others' stand in."], "run_times": ["rough r²SCAN relaxations of a search, in our DFT code, 136 runs (168 atoms): 56 to 890 s each on 4 vCPUs (AMD EPYC, Intel Xeon).", "rough r²SCAN searches for saddles, from guesses or nudged elastic bands, with their descents, in our DFT code, 300 runs (167 atoms): 152 to 5,259 s each on 4 vCPUs (AMD EPYC, Intel Xeon).", "r²SCAN relaxation and single point, in our DFT code, 7 runs (167 atoms): 214 to 492 s each on 8 vCPUs (AMD EPYC, Intel Xeon).", "single points in HSE06, DD-PBE0, HISS, with the search for lower states, in our DFT code, 11 runs (167 atoms): 41 to 67 s each on one H100.", "HSE06 relaxation and single point, in our DFT code, 4 runs (167 atoms): 23 to 30 s each on one H100.", "the whole cell's rough r²SCAN force constants, by finite differences, in our DFT code, 15 runs (167 atoms): 6,325 to 26,513 s each on 4 vCPUs (AMD EPYC, Intel Xeon).", "single points in HSE06, DD-PBE0, HISS, with the search for lower states, in our DFT code, 8 runs (167 atoms): 604 to 2,447 s each on 16 vCPUs (AMD EPYC, Intel Xeon).", "HSE06 relaxation and single point, in our DFT code, 3 runs (167 atoms): 387 to 1,489 s each on 16 vCPUs (AMD EPYC, Intel Xeon).", "r²SCAN saddle search and single point, in our DFT code, 12 runs (167 atoms): 228 to 488 s each on 8 vCPUs (AMD EPYC, Intel Xeon).", "HSE06 saddle search and single point, in our DFT code, 6 runs (167 atoms): 30 to 41 s each on one H100.", "HSE06 saddle search and single point, in our DFT code, 6 runs (167 atoms): 657 to 2,626 s each on 16 vCPUs (AMD EPYC, Intel Xeon).", "the whole cell's rough r²SCAN force constants, by finite differences, in our DFT code, 4 runs (167 atoms): 149 to 215 s each on one H100.", "the molecule O₂ in each method, in our DFT code (2 atoms): 46 s on one H200."]}